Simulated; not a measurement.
{"series": "Pairs of a vacancy of O with a defect on a site of Y in bixbyite Y2O3, at the charge 0", "what_changes": "the partner", "about": "These values are gathered from the members' own records, and the series may have further members that aren't given here. A pair of members is compared in the methods that have both. The methods disagree on it if two put it in opposite orders, each by more than any stated margin, and it's otherwise too close to tell if one is within that margin. Signs are counted likewise. A percentage is null where the mean size is within the margin. Agreement between methods doesn't show that they're right.", "quantities": [{"quantity": "the relaxation volume, in Å³", "methods_and_checks": ["Plane-wave PAW DFT, from supercells' stresses, with each method on its own lattice. Against measurements, and as a share of their mean size, HSE06 missed the volumes of 12 dopants in Si, Ge, GaAs and diamond by 20% on average, the pressure shifts of 16 levels in Si, Ge, GaAs and InP by 19%, and the traceless dipoles of 6 defects in Si and diamond by 26%, with every clear sign right. Most of those levels' shifts are largely the band's own. No other host was checked, and so no oxide or nitride."], "members": [{"member": "Al on a site of Y", "HSE06": -8.2, "DD-r²SCAN": -8.3, "r²SCAN": -8.2}, {"member": "Ca on a site of Y", "HSE06": 2.6, "DD-r²SCAN": 2.4, "r²SCAN": 2.3}, {"member": "Hf on a site of Y", "HSE06": -4.6, "DD-r²SCAN": -4.8, "r²SCAN": -4.9, "HSEsol": -4.5}, {"member": "Zr on a site of Y", "HSE06": -3.1, "DD-r²SCAN": -2.9, "r²SCAN": -2.9, "HSEsol": -3.0}], "agreement": {"margin": 0.7, "all methods": {"on_each_member's_sign": {"agree": 4, "disagree": 0}, "on_each_pair's_order": {"agree": 6, "disagree": 0}}, "DD-r²SCAN against HSE06": {"on_each_member's_sign": {"agree": 4, "disagree": 0}, "on_each_pair's_order": {"agree": 6, "disagree": 0}, "mean_difference": -0.075, "mean_absolute_difference_as_percent_of_the_mean_size": 3.8, "mean_absolute_difference_in_changes_between_members_as_percent_of_their_mean_size": 3.8}, "r²SCAN against HSE06": {"on_each_member's_sign": {"agree": 4, "disagree": 0}, "on_each_pair's_order": {"agree": 6, "disagree": 0}, "mean_difference": -0.1, "mean_absolute_difference_as_percent_of_the_mean_size": 4.3, "mean_absolute_difference_in_changes_between_members_as_percent_of_their_mean_size": 5.3}, "HSEsol against HSE06": {"on_each_member's_sign": {"agree": 2, "disagree": 0}, "on_each_pair's_order": {"agree": 1, "disagree": 0}, "mean_difference": 0.1, "mean_absolute_difference_as_percent_of_the_mean_size": 2.6, "mean_absolute_difference_in_changes_between_members_as_percent_of_their_mean_size": 0.0}}}]}